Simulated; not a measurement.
{"formula": "Ra2PtScO6", "space_group": "Fm-3m", "property": "magnetic ground state among collinear orders", "method": {"name": "r²SCAN", "program": "dft", "known_error": "On oxides and halides that come out as metals without a U in our tests, it told rightly whether a magnet has a net moment or is an antiferromagnet in 25 of 44, and gave moments to 32 of 38 that have no magnetic order."}, "notes": ["The moments are spins alone, and a site's is that within a sphere whose radius is about 0.4 of its atom's shortest bond.", "The values with spin–orbit coupling rest on a further run, with no atom moved and the spins started along c. All the others leave it out.", "Nearly all the compounds of Ra from which the hull is built are copies of like elements' compounds, so a missing competing phase is likelier than usual.", "Without a U, r²SCAN can turn an insulating oxide or halide with moments into a metal.", "r²SCAN can give a metal moments that are too large, or that the real one lacks, and can choose the wrong order."], "caution": "Some of these results are doubtful; see the notes after them.", "values": {"magnetic_order": "ferromagnetic", "kind_of_order_is_decided_in_this_method": true, "net_moment_μB_per_formula_unit": 1.0, "magnetisation_T": 0.083, "site_moments_μB": {"Pt": 0.3, "O": 0.1}, "spin_polarisation_at_fermi_level_percent": -99, "whole_band_gap_of_the_insulating_spin_eV": 2.36, "with_spin_orbit": {"sizes_of_spin_moments_μB": {"Pt": 0.16}, "net_spin_moment_μB_per_formula_unit": 0.53}, "without_it_on_the_same_k_points": {"sizes_of_spin_moments_μB": {"Pt": 0.3}, "net_spin_moment_μB_per_formula_unit": 1.0}, "list_of_orders": [{"order": "parallel spins", "energy_meV_per_magnetic_atom": 0}, {"order": "spins opposed in 1/4 of the Pt–Pt pairs at 5.84 Å", "energy_meV_per_magnetic_atom": 14.4}, {"order": "spins opposed in half of the Pt–Pt pairs at 5.84 Å", "energy_meV_per_magnetic_atom": 31}, {"order": "no moments", "energy_meV_per_magnetic_atom": 43}]}, "structure": {"cell": {"a": 8.26}, "sites": [["Ra", "8c", 0.25, 0.25, 0.25], ["Pt", "4a", 0, 0, 0], ["Sc", "4b", 0.5, 0.5, 0.5], ["O", "24e", 0.2433, 0, 0]], "relaxed_in": "r²SCAN", "starting_structure": "a guess, made by putting other elements into another crystal's structure, with its cell estimated from like compounds, by learned potentials and a fit to DFT's volumes"}, "ground_state": {"method": "r²SCAN", "program": "dft", "energy_above_hull_meV_per_atom": 0}, "notes_on_the_results": {"notes": ["By their coarse meshes of k-points, the list's energies can be several meV off.", "The polarisation is averaged over about 0.1 eV, and is negative since it favours the minority spin.", "This is the lowest state found from nine collinear starts. The list's distances and energies, per Pt, are from rougher runs with fewer k-points, on the structure relaxed from parallel spins. With the two compared states relaxed and with the full k-points, the best other state of short period (spins opposed in half of the pairs at 5.84 Å) lies 30 meV per Pt higher. An order that turns over less often, as with two layers up and two down, or unevenly, as with one spin in four, lies closer to parallel spins, at +16.5 meV per Pt with the full k-points, but isn't counted as the best other state.", "The Pt ions lie on a symmetry axis and, by a rough count from the net moment, may have their d level partly filled. Uniform strains that split it led to no clearly lower state, but no run started from a Jahn–Teller distortion that alternates from ion to ion. So r²SCAN could have missed a gap that needs such a distortion, or an order of the orbitals or charges.", "It is a half-metal, with its gap in the majority spin."]}}